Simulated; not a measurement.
{"reaction": "SiHCl3 + N2H4 → SiCl3NHNH2 + H2", "what": "Protolysis in the gas: the NH2NH of N2H4 takes the place of H on Si, and that leaves with its H.", "about": "One reaction of two uncharged molecules in the gas. The first is a precursor for atomic layer or chemical vapour deposition, a fragment of one or the product of its earlier exchanges, and the other a co-reactant, etchant, by-product or radical that it may meet. Such reactions run where doses overlap, and are only analogues of those on a surface. The reaction was listed by rule, so the same pair may react faster in another way, and its molecules may never have been made. Each is taken as a monomer, though some, such as BH3 and many of Al's, dimerise. Formulas show which atoms are joined, and no multiple bonds.", "method": {"program": "PySCF 2.15.1, in Gaussian basis sets with density fitting. Elements beyond Kr have scalar-relativistic core potentials, and lighter ones no relativity.", "search": "The learned potential OrbMol-v2 searched each molecule's shapes, conformers and spins. It sought the path from random guesses with the bonds half made, and by drawing the free molecules together, and followed each saddle down on both sides. Isomers of one complex are taken to interconvert freely.", "structures": "The lowest few forms of each molecule and the lowest path's saddles were relaxed in ωB97X-D3(BJ), in def2-TZVP with def2-SVP on C and H. So were that path's intermediates, and the reactants' complex and the deepest one where the potential binds them by over 34 kJ/mol, in one whole spin. That functional also gave the harmonic vibrations (by finite differences), the dipoles, the Mayer bond orders and the Hirshfeld charges, whose free atoms are spherical, spin-restricted Hartree–Fock ones.", "energies": "Single points on those structures in def2-TZVPD, with no counterpoise correction. ωB97M-V is the main method, and each molecule has the spin that is lowest in it. Open shells are unrestricted, and so is a singlet saddle, pair's complex or molecule with a partly filled d shell, where ωB97X-D3(BJ) finds that lower. Those states were tested for stability only in that functional, from which the others start. The d⁰ molecules of Cr, Ru and Os were tested too, unless a doubt says otherwise, but are taken as open shells only where all four functionals prefer that by 8 kJ/mol or more, since exact exchange favours it. Other singlet molecules are restricted and untested. r²SCAN has no exact exchange, and usually puts barriers too low. Spin–orbit coupling is left out, but for the levels of free O, OH and halogen atoms, which are from separate first-order PBE0 runs in our DFT code.", "CCSD(T)": "On restricted Hartree–Fock orbitals with a frozen core, in def2-TZVPP, plus MP2's change on going to def2-QZVPP. It isn't extrapolated to a complete basis. Transition metals' outer s and p shells, and the d shells of Ga to Br and In to I, are correlated in these valence bases with no counterpoise correction, which overbinds their saddles and complexes (by up to 26 kJ/mol, or 39%, in a few tests in MP2).", "thermal_terms": "Ideal gases at 1 bar, of rigid rotors with unscaled harmonic vibrations, each in one conformer. The entropy of modes under about 100 cm⁻¹ is damped by Grimme's formula. All the methods share these terms.", "rates": "Transition-state theory from the free reactants over each saddle, with Eckart's tunnelling. That is in series with their meeting, as hard spheres 5 Å across, and with the products' parting, by detailed balance with such a meeting (or for a single product, with its falling apart at kT/h). They're forward rates, in the limit of high pressure, with any complex in a steady state. An error of 10 kJ/mol changes one eightfold at 300 °C. The shared entropies' error can be tenfold too, and isn't in the spread."}, "known_errors": ["Against measurements on small molecules, ωB97M-V missed three of our five marks. Its reaction enthalpies are off by 7 kJ/mol on average (8%) in 27 cases with no transition metal, which passed, and by 20 (24%) in 14 with one, which missed. Its 16 rates of abstraction are off threefold on average, which passed. Its 12 other rates are off twentyfold, and their changes between like cases by 106%, which missed. The worst are its only two of transition metals: Ti(NMe2)4 with NH3 is ten million times too slow, for no known reason, and Fe(CO)4 with H2, which changes spin, 20,000 times too fast. Its 20 activation energies are off by 7 kJ/mol (42%), which missed. In that order CCSD(T), which lacks that Ti case, is off by 6%, 16%, elevenfold, eightfold and 21%. Four more cases have no calculated rate. Nearly all the rates are of silanes and germanes, and none is of Mo, W, Ru, Rh or Ir, nor of an exchange between centres, a silylation, an addition to an oxo or a transfer of O.", "In 47 random cases with a rate, most of them small, a separate search from other random starts gave one over ten times higher in 1 (2%), by 300,000 times, and over ten times lower in 2.", "DFT refines only the potential's lowest saddle for a stage, unless that fails. "], "molecules": {"SiHCl3": {"spin": "singlet", "reacting_bonds": ["Si–H 1.47 Å, order 0.94"], "charges_e": ["Si +0.35"], "dipole_D": 0.83, "symmetry_number": 3}, "N2H4": {"spin": "singlet", "reacting_bonds": ["H–N 1.02 Å, order 0.99"], "dipole_D": 2.04, "symmetry_number": 2}, "SiCl3NHNH2": {"spin": "singlet", "reacting_bonds": ["Si–N 1.68 Å, order 1.29; summed over that group's 2 donor atoms, 1.37"], "charges_e": ["Si +0.37"], "dipole_D": 1.12, "symmetry_number": 1}, "H2": {"spin": "singlet", "reacting_bonds": ["H–H 0.76 Å, order 1.00"], "dipole_D": 0.0, "symmetry_number": 2}}, "reaction_enthalpy_at_298_K_kJ_mol": {"ωB97M-V": -65.5, "PW6B95-D3(BJ)": -63.3, "PBE0-D3(BJ)": -61.6, "r²SCAN-D4": -69.8, "CCSD(T)": -62.6, "range": "8.2 kJ/mol, 13% of their mean size", "signs": "agree"}, "of_which_zero_point_kJ_mol": -21.3, "reaction_entropy_at_298_K_J_mol_K": -34.7, "ωB97M-V_reaction_free_energy_at_1_bar_kJ_mol": {"100 °C": -52.3, "200 °C": -48.9, "300 °C": -45.9, "400 °C": -43.2}, "paths": [{"whole_spin": "singlet", "tries": 264, "path": "The lowest found. A lower one may exist.", "stages": [{"saddle_between": "the reactants' complex and the products' complex, by descents in DFT", "imaginary_mode_cm-1": "1493i", "enthalpy_over_the_free_reactants_at_298_K_kJ_mol": {"ωB97M-V": 134.2, "PW6B95-D3(BJ)": 132.2, "PBE0-D3(BJ)": 118.2, "r²SCAN-D4": 113.8, "CCSD(T)": 142.5, "range": "28.7 kJ/mol, 22% of their mean size", "signs": "agree"}, "of_which_zero_point_kJ_mol": -8.1, "entropy_at_298_K_J_mol_K": -161.0, "parting": ["Si–H 1.78 Å, order 0.51", "H–N 1.28 Å, order 0.41"], "forming": ["Si–N 1.84 Å, order 0.88; summed over that group's 2 donor atoms, 0.94", "H–H 1.06 Å, order 0.42"], "other_bonds_between_the_two": ["Si–H 1.87 Å, order 0.18"], "charge_on_the_first_reactants_atoms_e": -0.17, "structure_Å": "Cl 0.00 0.00 0.00; Si -1.32 1.29 -0.88; H -0.63 0.75 -2.43; Cl -3.13 0.63 -1.57; Cl -1.96 2.28 0.86; N -0.82 2.80 -1.80; H 0.15 3.05 -1.65; H -0.73 1.80 -2.59; N -1.60 4.00 -1.82; H -2.41 3.81 -2.41; H -1.96 4.14 -0.88"}]}], "rates": {"°C": [100, 200, 300, 400], "log10_rate_constant_cm3_per_molecule_and_s": {"ωB97M-V": [-32.8, -29.1, -26.5, -24.7], "PW6B95-D3(BJ)": [-32.5, -28.9, -26.3, -24.5], "PBE0-D3(BJ)": [-30.6, -27.3, -25.1, -23.4], "r²SCAN-D4": [-30.0, -26.8, -24.7, -23.1], "CCSD(T)": [-34.0, -30.0, -27.3, -25.3], "range": [4.0, 3.2, 2.6, 2.2]}, "ωB97M-V_log10_chance_per_collision": [-23.5, -19.8, -17.3, -15.4], "ωB97M-V_limited_at_300_°C_by": "a saddle", "ωB97M-V_tunnelling_factor_at_the_highest_saddle": [6.9, 2.8, 1.9, 1.6]}, "run_times": ["search over shapes, conformers and spins, with the learned potential OrbMol-v2, 4 runs (2 to 9 atoms): 12 to 23 s each on 4 vCPUs (AMD EPYC, Intel Xeon).", "ωB97X-D3(BJ) relaxations and vibrations, and single points in four functionals, in PySCF, 2 runs (5 to 9 atoms): 83 to 244 s each on 8 vCPUs (AMD EPYC, Intel Xeon).", "ωB97X-D3(BJ) relaxations and vibrations, and single points in four functionals, in PySCF, 2 runs (2 to 6 atoms): 8 to 35 s each on 4 vCPUs (AMD EPYC).", "search for a reaction's path, with the learned potential OrbMol-v2, 2 runs (11 atoms): 155 to 304 s each on 16 vCPUs (Intel Xeon).", "ωB97X-D3(BJ) saddle search and vibrations, and single points in four functionals, in PySCF (11 atoms): 965 s on 8 vCPUs (AMD EPYC).", "CCSD(T) in a triple-zeta basis, and MP2 in that and a quadruple-zeta one, in PySCF (11 atoms): 540 s on 16 vCPUs (AMD EPYC).", "CCSD(T) in a triple-zeta basis, and MP2 in that and a quadruple-zeta one, in PySCF, 3 runs (2 to 6 atoms): 4 to 143 s each on 4 vCPUs (AMD EPYC).", "CCSD(T) in a triple-zeta basis, and MP2 in that and a quadruple-zeta one, in PySCF (9 atoms): 468 s on 8 vCPUs (AMD EPYC)."]}